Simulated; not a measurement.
{"property": "the segregation of a surface solute to a step, and its effect on the step's energy", "crystal": "fcc Cu", "terrace": "(111)", "step": "the A step (close-packed, with a square microfacet)", "guest": "Zn", "series": ["Solutes at the A step (close-packed, with a square microfacet) on Cu(111), by the guest", "Zn as a solute at steps, by the surface and its step"], "method": "Plane-wave PAW DFT in VASP 6.6.1, in r²SCAN+rVV10, PBEsol and RPBE, with the datasets Cu and Zn (made for PBE), a cutoff of 400 eV and 0.3 eV of first-order Methfessel–Paxton smearing, from which the energies are extrapolated to none. In rVV10, b is 11.95. PBEsol relaxed the atoms, keeping their symmetry, until no force passed 0.019 eV/Å, with rough real-space projectors and 8 k-points in the whole zone. Each method's energy is a single point on that structure, stretched to the method's own bulk lattice, on 40 k-points in PBEsol and as dense a mesh in the others. The runs have no spin. There is no spin–orbit, zero-point or thermal term. No reconstruction was tried, though some real faces and edges have one. The slab is a (557) vicinal face of 84 atoms, about 5 layers thick with its lowest 42 atoms held, whose terraces are 12.4 Å wide. It has one guest in each 7.6 Å along the steps. The k-mesh is about 1.4 times as dense each way as our usual one. All sites share that cell and k-mesh, and the single points have a dipole correction.", "definitions": "The guest took the place of one Cu atom in the top layer: in the terrace's middle, in the step's edge, or in its foot, which is the lower terrace's first bare row. It was also added against the step, where the next row would begin, and in each sort of hollow in the terrace's middle. Those slabs have one more Cu atom, which is counted at the bulk metal's energy, as if it came from a kink. Deeper sites, kinks and pairs of guests weren't tried, and any of them may lie lower. The binding is the lowest energy in the terrace's middle less the lowest at the step, so a positive one means that the guest gathers at steps. The ratio of occupancies is the Boltzmann factor of that alone, for dilute guests in equilibrium. The change in the step's energy is for moving one guest from the terraces to each 7.6 Å of step. Distances are PBEsol's, with the edge and the terrace's plane taken at the unrelaxed sites, and neighbours' coordinates are along the step, across it towards the lower terrace, and up from the terrace. A change in the work function is from the clean slab's, is converged only to about 0.04 eV, and is left out where a run's density hadn't settled enough for that.", "known_errors": "This method missed our check against 30 observations of whether a guest gathers at steps, which asked it to beat always guessing steps. The sign of r²SCAN+rVV10's binding was right in 27 of the 29 that it was run on, and PBEsol's and RPBE's in 28 of 30, exactly as many as by that guess. Every wrong sign was that of a binding within about 0.06 eV of zero, and r²SCAN+rVV10's for Fe in Pt compared unlike magnetic states. The test is weak: only two of the observed guests stay on terraces, several were seen as rows and not as single atoms, and it doesn't test the binding's size. Those counts are for our usual k-mesh. On a denser one, r²SCAN+rVV10's binding of S on Cu(100) goes from just under zero to 0.02 eV, which makes that sign wrong too. The cell's size is the largest numerical error that we found. In PBEsol tests of guests on Cu, Mo and Ru, terraces about 1.5 times as wide moved the binding by 0.01 to 0.12 eV, which is 5 to 40% of those over 0.1 eV. From five to seven layers, that of Cu in Mo ranged from 0.30 to 0.35 eV. From five to eight, that of In in Cu fell from 0.13 to 0.09 eV, though on a denser k-mesh only from 0.11 to 0.10. Denser meshes moved four guests' bindings by at most 0.02 eV (17%), but that of S on a thinner slab of Cu(100) from 0.03 to 0.06 eV. For 40 guests on Cu and Ag that we chose for their sensitivity to the mesh, one 1.4 times as dense each way as our usual one moved the bindings by a median of 0.03 eV and by at most 0.05 eV, and those over 0.1 eV by 4 to 30%. On Al, a mesh 1.7 times as dense each way as our usual one moved them by up to 0.05 eV, which took that of Ag from 0.25 to 0.20 eV (20%). Relaxing in each method moved those of In and O on Cu, which have no spin, by under 0.01 eV (5%). In r²SCAN+rVV10 it lowered that of Mo in Cu, whose moment differs between methods, by 0.03 eV (19%). Randomly moved starts found no lower site in four cases.", "binding_to_the_step_eV": {"r²SCAN+rVV10": 0.05, "PBEsol": 0.06, "RPBE": 0.04}, "agreement": "Its sign is too close to tell in at least one method, which is within 0.05 eV of zero.", "energies_relative_to_that_in_the_terrace_eV": {"in the edge": {"r²SCAN+rVV10": -0.05, "PBEsol": -0.06, "RPBE": -0.04}, "in the foot": {"r²SCAN+rVV10": 0.08, "PBEsol": 0.07, "RPBE": 0.06}, "added against the step": {"r²SCAN+rVV10": 0.14, "PBEsol": 0.14, "RPBE": 0.1}, "added on the terrace": {"r²SCAN+rVV10": 0.72, "PBEsol": 0.71, "RPBE": 0.49}}, "lowest_at_the_step": {"r²SCAN+rVV10": "in the edge", "PBEsol": "in the edge", "RPBE": "in the edge"}, "check_of_the_k_mesh": "On the relaxations' mesh, which is about 2.1 times as coarse each way, PBEsol's binding changes by -47 meV (80%), and its energies relative to the terrace by up to 88 meV.", "log10_of_the_ratio_of_the_best_step_site's_occupancy_to_the_best_terrace_site's": {"25 °C": {"r²SCAN+rVV10": 0.9, "PBEsol": 1.0, "RPBE": 0.6}, "200 °C": {"r²SCAN+rVV10": 0.6, "PBEsol": 0.6, "RPBE": 0.4}, "400 °C": {"r²SCAN+rVV10": 0.4, "PBEsol": 0.4, "RPBE": 0.3}}, "change_in_the_step's_energy_at_this_coverage_meV_per_ang": {"r²SCAN+rVV10": -7, "PBEsol": -8, "RPBE": -5}, "clean_step_energy_from_thicker_slabs_meV_per_ang": {"r²SCAN+rVV10": 132, "PBEsol": 125, "RPBE": 91}, "sites": [{"site": 1, "place": "in the terrace", "nearest_atoms": "6 Cu of the terrace at 2.52 to 2.54 Å and 3 Cu beneath the surface at 2.62 to 2.63 Å", "above_the_terrace's_plane_ang": 0.1, "energy_relative_to_that_in_the_terrace_eV": {"r²SCAN+rVV10": 0.0, "PBEsol": 0.0, "RPBE": 0.0}, "change_in_the_work_function_eV": {"PBEsol": -0.02}, "neighbours_from_the_guest_ang": ["Cu -1.27 2.17 -0.15", "Cu 1.27 2.17 -0.15", "Cu -1.27 -2.17 -0.13", "Cu 1.27 -2.17 -0.13", "Cu 2.53 0.00 -0.14", "Cu -2.53 0.00 -0.14", "Cu -1.26 -0.73 -2.18", "Cu 1.26 -0.73 -2.18", "Cu 0.00 1.45 -2.19"]}, {"site": 2, "place": "in the edge", "nearest_atoms": "2 Cu beneath the surface at 2.50 Å, 2 Cu of the terrace at 2.51 Å, 2 Cu of the edge at 2.53 Å and 1 Cu of the foot at 2.54 Å", "beyond_the_edge_ang": -0.08, "above_the_edge_ang": -0.06, "energy_relative_to_that_in_the_terrace_eV": {"r²SCAN+rVV10": -0.05, "PBEsol": -0.06, "RPBE": -0.04}, "neighbours_from_the_guest_ang": ["Cu 1.26 -0.62 -2.07", "Cu -1.26 -0.62 -2.07", "Cu 1.27 -2.17 0.01", "Cu -1.27 -2.17 0.01", "Cu 2.53 -0.04 -0.07", "Cu -2.53 -0.04 -0.07", "Cu 0.00 1.59 -1.98"]}, {"site": 3, "place": "in the foot", "nearest_atoms": "1 Cu of the edge at 2.50 Å, 2 Cu of the terrace at 2.51 Å, 2 Cu of the foot at 2.54 Å and 5 Cu beneath the surface at 2.58 to 2.66 Å", "beyond_the_edge_ang": 1.54, "above_the_edge_ang": -1.93, "energy_relative_to_that_in_the_terrace_eV": {"r²SCAN+rVV10": 0.08, "PBEsol": 0.07, "RPBE": 0.06}, "neighbours_from_the_guest_ang": ["Cu 0.00 -1.70 1.83", "Cu 1.27 2.15 -0.16", "Cu -1.27 2.15 -0.16", "Cu 2.54 -0.03 -0.10", "Cu -2.54 -0.03 -0.10", "Cu 1.26 -2.24 -0.19", "Cu -1.26 -2.24 -0.19", "Cu 0.00 1.38 -2.19", "Cu 1.26 -0.80 -2.20", "Cu -1.26 -0.80 -2.20"]}, {"site": 4, "place": "added against the step", "nearest_atoms": "2 Cu of the foot at 2.44 Å, 1 Cu of the terrace at 2.49 Å and 2 Cu of the edge at 2.51 Å", "beyond_the_edge_ang": 2.1, "above_the_edge_ang": -0.11, "energy_relative_to_that_in_the_terrace_eV": {"r²SCAN+rVV10": 0.14, "PBEsol": 0.14, "RPBE": 0.1}, "change_in_the_work_function_eV": {"PBEsol": -0.13}, "neighbours_from_the_guest_ang": ["Cu 1.31 -0.60 -1.97", "Cu -1.31 -0.60 -1.97", "Cu 0.00 1.58 -1.93", "Cu 1.26 -2.17 0.02", "Cu -1.26 -2.17 0.02"]}, {"site": 5, "place": "added on the terrace, in an hcp hollow", "nearest_atoms": "3 Cu of the terrace at 2.42 Å", "above_the_terrace's_plane_ang": 1.87, "energy_relative_to_that_in_the_terrace_eV": {"r²SCAN+rVV10": 0.72, "PBEsol": 0.71, "RPBE": 0.49}, "change_in_the_work_function_eV": {"PBEsol": -0.36}, "neighbours_from_the_guest_ang": ["Cu 1.29 0.72 -1.91", "Cu -1.29 0.72 -1.91", "Cu 0.00 -1.49 -1.91"]}, {"site": 6, "place": "added on the terrace, in an fcc hollow", "nearest_atoms": "3 Cu of the terrace at 2.41 to 2.42 Å", "above_the_terrace's_plane_ang": 1.85, "energy_above_this_place's_lowest_in_the_relaxations_eV": {"PBEsol": 0.01}}], "clean_slab_in_PBEsol": {"work_function_eV": 4.78, "atom_of_the_terrace": {"neighbours_within_3.0_ang": 9, "filled_d_states'_centre_relative_to_the_Fermi_level_eV": -2.59}, "atom_of_the_foot": {"neighbours_within_3.0_ang": 10, "filled_d_states'_centre_relative_to_the_Fermi_level_eV": -2.65}, "atom_of_the_edge": {"neighbours_within_3.0_ang": 7, "filled_d_states'_centre_relative_to_the_Fermi_level_eV": -2.41}}, "bulk_lattices_ang": {"r²SCAN+rVV10": {"a": 3.571}, "PBEsol": {"a": 3.57}, "RPBE": {"a": 3.677}}, "run_times": ["r²SCAN+rVV10 fit of a bulk lattice, in VASP (1 atoms): 269 s on 16 vCPUs (AMD EPYC).", "PBEsol fit of a bulk lattice, in VASP (1 atoms): 50 s on 16 vCPUs (AMD EPYC).", "RPBE fit of a bulk lattice, in VASP (1 atoms): 55 s on 16 vCPUs (AMD EPYC).", "PBEsol relaxation of a slab, in VASP (28 atoms): 550 s on 16 vCPUs (AMD EPYC).", "PBEsol relaxation of a slab, in VASP, 6 runs (84 to 85 atoms): 733 to 1,043 s each on 32 vCPUs (AMD EPYC, Intel Xeon).", "PBEsol single point of a slab, in VASP, 7 runs (84 to 85 atoms): 896 to 3,162 s each on 32 vCPUs (AMD EPYC, Intel Xeon).", "r²SCAN+rVV10 single point of a slab, in VASP, 5 runs (84 to 85 atoms): 1,838 to 3,215 s each on 32 vCPUs (AMD EPYC, Intel Xeon).", "RPBE single point of a slab, in VASP, 5 runs (84 to 85 atoms): 1,213 to 2,578 s each on 32 vCPUs (AMD EPYC, Intel Xeon)."]}